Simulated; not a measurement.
{"formula": "CaTe2F10", "space_group": "C2/c", "property": "orbital make-up of the electronic states", "method": {"name": "r²SCAN+rVV10, with Löwdin's projections of the states", "program": "our DFT code", "known_error": "In our tests on 61 crystals, our DFT code and VASP agreed within 0.05 eV on a centre and 1 point on a share nine times in ten, but another choice of orbitals often changes a share by 10 to 60% of itself, and typically moves a centre by 0.1 eV, or by 0.3 for an early metal's d and 0.7 for a metal's p."}, "notes": ["Our DFT code projects the states on free atoms' orbitals, made orthogonal by Löwdin's method, and our own script averages over energy, so counts and shares are approximate.", "A shell's centre is the mean energy of the middle 80% of its filled states, over all its element's atoms, and its marks are the means around their 10% and 90% points. Its count includes its share of the bonds, so a formally empty shell has one too.", "What a shell has below the lowest energy that is counted, as in the 2s bands of N, O and F, is left out, so its count can be short.", "Energies are from the valence-band top, and states are counted down to −12 eV, or −17 for Te 5s. A shell may have gaps between its marks, so its centre is a mean and needn't be a level. Weight in a distant band can pull a mark far out, and the centre too.", "The shares of the highest filled and the lowest empty state are means over any states that are degenerate with them. Those within 0.3 eV can differ, since a flatter band nearby can outweigh that state.", "The rest of the states lies in shells that aren't named, such as most elements' outer s, or in no orbital, as between the atoms. Most metals' empty p shells aren't projected on, so their neighbours' counts and shares take in part of that weight.", "The empty d shell of Ca is projected on for the shares, and not for the counts.", "The d shell of Ca is wide enough to take in part of the neighbours' states, so its weight in the filled states can be too high.", "These states are calculated without spin–orbit coupling, which would split Te 5p.", "The remaining notes are on the crystal's structure and ground state.", "The gap of a halide in r²SCAN+rVV10 is typically 25 to 35% too narrow, by our tests."], "structure": {"cell": {"a": 17.512, "b": 4.27, "c": 10.121, "beta": 111.01}, "sites": [["Ca", "4e", 0, 0.1287, 0.25], ["Te", "8f", 0.1538, 0.5014, 0.0489], ["F", "8f", 0.0612, 0.2271, 0.511], ["F", "8f", 0.0658, 0.3386, 0.8613], ["F", "8f", 0.0939, 0.3027, 0.1592], ["F", "8f", 0.1733, 0.167, 0.429], ["F", "8f", 0.1978, 0.218, 0.706]], "relaxed_in": "r²SCAN+rVV10", "starting_structure": "a guess, made by putting other elements into another crystal's structure, and relaxing or resizing it with learned potentials"}, "values": {"filled_shells": {"Te 5s": {"electrons_per_atom": 1.6, "centre_eV": -7.29, "lower_mark_eV": -10.0, "upper_mark_eV": -0.2}, "Te 5p": {"electrons_per_atom": 1.5, "centre_eV": -4.35, "lower_mark_eV": -5.6, "upper_mark_eV": -0.3}, "F 2p": {"electrons_per_atom": 5.6, "centre_eV": -2.86, "lower_mark_eV": -5.3, "upper_mark_eV": -1.4}}, "shares_within_0.3_eV_of_the_valence_band_top_percent": {"F 2p": 61, "Te 5s": 22, "Te 5p": 14, "Ca 3d": 1, "the rest": 2}, "shares_within_0.3_eV_of_the_conduction_band_bottom_percent": {"Te 5p": 58, "F 2p": 21, "Te 5s": 5, "Ca 3d": 3, "the rest": 13}, "shares_of_the_highest_filled_state_percent": {"F 2p": 61, "Te 5s": 23, "Te 5p": 14, "Ca 3d": 1, "the rest": 2}, "shares_of_the_lowest_empty_state_percent": {"Te 5p": 64, "F 2p": 17, "Ca 3d": 3, "Te 5s": 1, "the rest": 15}}, "ground_state": {"method": "r²SCAN+rVV10", "program": "our DFT code", "energy_above_hull_meV_per_atom": 9, "magnetic_order": "none"}, "run_times": {"this_property": ["Our DFT code, r²SCAN+rVV10 single point with density of states, 2 runs (26 atoms, 108 k-points, 1,176-point k-mesh for the density of states): 91 to 93 s each on 16 vCPUs (AMD EPYC).", "Of these, the runs added for the analysis of the shells (methods run: r²SCAN+rVV10) used 25 vCPU-minutes.", "Of these, the runs added for the analysis of the band edges (methods run: r²SCAN+rVV10) used 24 vCPU-minutes.", "A calculation may also rest on runs that weren't added for it."]}}